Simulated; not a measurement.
{"property": "nucleation of a metal on a surface: a small cluster, flat against heaped", "metal": "W", "atoms": 4, "substrate": "α-cristobalite SiO₂(101) with 4.9 NH₂ per nm²", "series": ["W clusters on α-cristobalite SiO₂(101) with 4.9 NH₂ per nm², by the number of atoms", "Clusters of 4 atoms on α-cristobalite SiO₂(101) with 4.9 NH₂ per nm², by the metal", "Clusters of 4 W atoms, by the substrate"], "slab": "The slab was cut from the bulk crystal, with two sheets of tetrahedra. Its lowest layers are held at the bulk's places, and their cut bonds are capped with H. Its top was annealed with the learned potential PET-MAD-S 1.6, and r²SCAN+rVV10 then chose among several forms. Its cell has 120 atoms. Its top sheet keeps the crystal's tilts. So a structure in which the slab's atoms have moved far can count some of that gain as binding.", "method": "Plane-wave PAW DFT, with a dipole correction, a 2×2 k-mesh and 0.03 eV of Gaussian smearing, from which the energies are extrapolated to none. r²SCAN+rVV10 (cutoff 570 eV) chose the structures. PBEsol (510 eV) and rev-vdW-DF2 (510 eV) relaxed those again wherever they give a value, with no wider search. All are on r²SCAN+rVV10's lattice. HSE06+D3(BJ) (510 eV) gives single points on r²SCAN+rVV10's structures. In the DFT code each final energy had a search for lower electronic states with collinear spins, which doesn't try every magnetic order. There is no spin–orbit, zero-point or thermal term, and no vibrations were calculated. The free atom is in each method's lowest state, which needn't be the real atom's.", "search": "The learned potentials PET-MAD-S v1.6.0 and PET-OMat-S v1.0.0 (with D3) and a third one relaxed 450 random, grown and altered starts, and any that split or came within 4.3 Å of its periodic image was dropped. r²SCAN+rVV10 at 450 eV on a 1×1 k-mesh shifted off Γ began to relax 19 of their low structures, and went on with 8, of which 3 had the full settings. A potential also chose some of the relaxations' steps, but every structure here ends on DFT's own forces (at most 0.06 eV/Å, or 0.08 in the other relaxed methods).", "definitions": "A cluster is heaped if an atom sits on top of others, or stands over 1.2 Å above one and clearly further from the slab, so an upright one counts. Any other is called flat, and can be tilted, puckered or even three-dimensional. Either may be a saddle. One under which a bond of the slab has parted counts apart, as reacted. Reactions, alloying and defects weren't searched for. But for their difference, the energies are of the lower of flat and heaped, and a positive binding is a gain.", "known_errors": "This method missed our own marks against measurements. In r²SCAN+rVV10, dimers' binding on metals had a median error of 47% (0.09 eV; always guessing the measured median gives 34%), too strong in 6 of 14, with the right sign in 10 of 11 changes over 0.1 eV. Lone atoms' binding, nearly all on metals, had a median error of 26% (0.53 eV; always guessing the measured median gives 15%), too strong in 21 of 26, with the right sign in 48 of 62 changes over 0.1 eV. Whether the flat cluster of six is the lower gave the observed wetting in 50 of 59 pairs, and wrongly said 'wets' in 9 and 'does not wet' in 0, while guessing that metals alone are wetted gets 50. No nitride, silica or passivated face was among these. A search of twice the effort from another seed, on 25 random pairs of this sort, ended over 0.1 eV lower for 8 of 129 structures and as much higher for 1 (by at most 1.2 eV, or 11% of that one's binding against free atoms). It found 6 forms that the first hadn't, and missed 3. With a denser mesh (and a metal one layer thicker) or a wider sheet, the binding per atom of 12 clusters of four against free atoms moved by at most 0.09 eV (2%). Heaped less flat moved by at most 0.11 eV (10% of its mean size), but for one case whose new search missed the lowest heap, by 2.0 eV.", "doubts": ["Some of these results are doubtful; see the notes after them."], "note": "Its flat form's atoms differ in height by 0.8 Å, so that form isn't a level layer.", "energies_eV": {"heaped less flat, for the whole cluster (positive if flat is lower)": {"r²SCAN+rVV10": 0.53, "PBEsol": 0.72, "rev-vdW-DF2": 0.32, "HSE06+D3(BJ)": 0.62}, "binding per atom, against lone adatoms": {"r²SCAN+rVV10": 3.26, "PBEsol": 3.86, "rev-vdW-DF2": 3.61, "HSE06+D3(BJ)": 3.01}, "binding of the last atom, against a lone adatom": {"r²SCAN+rVV10": 5.14, "PBEsol": 5.6, "rev-vdW-DF2": 5.03}, "energy per atom over the bulk metal": {"r²SCAN+rVV10": 4.15, "PBEsol": 4.02, "rev-vdW-DF2": 3.89}, "binding per atom, against free atoms": {"r²SCAN+rVV10": 4.2, "PBEsol": 5.13, "rev-vdW-DF2": 4.84, "HSE06+D3(BJ)": 4.02}, "binding against two clusters, of 2 and 2 atoms": {"r²SCAN+rVV10": 5.41, "PBEsol": 5.58, "rev-vdW-DF2": 5.2, "HSE06+D3(BJ)": 5.0}}, "agreement_on_the_sign": {"heaped less flat, for the whole cluster (positive if flat is lower)": "all 4 methods agree", "binding per atom, against lone adatoms": "all 4 methods agree"}, "reacted_over_the_lowest_intact_in_r²SCAN+rVV10_eV": -0.83, "structures_in_r²SCAN+rVV10": {"surface_cell_ang": [[12.86, 0.0], [-2.05, 12.69]], "flat": {"shape": "three-dimensional", "raised_atoms": 0, "distances_between_neighbours_ang": [2.27, 2.3, 2.32, 2.37, 2.93, 3.3], "each_atom's_nearest_in_the_slab_ang": ["N 2.32", "N 2.39, O 2.64", "O 2.19", "N 2.20, Si 2.45"], "heights_over_the_clean_slab's_highest_atom_but_H_ang": [1.07, 0.38, 0.49, 1.2], "largest_move_of_a_slab_atom_but_H_ang": 1.15, "bader_charge_e": 0.62, "atoms'_Hirshfeld_moments_muB": [-0.2, -0.3, 0.6, -0.1], "moment_of_the_cell_muB": 0.0, "highest_filled_and_lowest_empty_level_on_the_mesh_from_the_vacuum_eV": [-3.07, -2.15], "binding_within_the_cluster_lifted_off_and_frozen_eV": 12.82, "binding_of_that_frozen_cluster_to_the_slab_eV": 3.98, "distance_to_its_periodic_image_ang": 9.9, "atoms_from_its_middle_ang": ["W 1.54 0.60 0.29", "W 0.50 -1.36 -0.40", "W -0.51 1.39 -0.29", "W -1.52 -0.63 0.41"], "nearest_slab_atoms_ang": ["O -0.91 0.99 -2.41", "N -3.18 -1.38 -0.83", "N 3.17 1.56 -1.05", "N 1.32 -3.58 -0.64", "Si -2.09 -0.30 -1.95", "N -0.61 3.93 -0.98", "O 0.57 -2.42 -2.83", "H 2.91 2.54 -0.95", "H 0.25 4.10 -0.47", "H 0.53 -4.20 -0.45", "H -3.25 -2.37 -1.05", "H -4.13 -1.05 -0.71", "H 4.12 1.46 -0.69", "H 2.06 -3.75 0.04", "Si 1.77 -3.37 -2.30", "H -1.38 4.37 -0.49", "Si 0.24 1.42 -3.42", "H -1.74 -3.70 -0.75"]}, "heaped": {"shape": "three-dimensional", "raised_atoms": 2, "distances_between_neighbours_ang": [2.35, 2.35, 2.37, 2.38, 2.51, 2.56], "each_atom's_nearest_in_the_slab_ang": ["N 2.30", "H 3.27", "N 2.34, O 2.68", "H 3.37"], "heights_over_the_clean_slab's_highest_atom_but_H_ang": [1.14, 2.63, 1.07, 2.65], "largest_move_of_a_slab_atom_but_H_ang": 0.23, "bader_charge_e": 0.05, "atoms'_Hirshfeld_moments_muB": [-0.2, -0.1, 0.2, 0.1], "moment_of_the_cell_muB": 0.0, "highest_filled_and_lowest_empty_level_on_the_mesh_from_the_vacuum_eV": [-3.32, -2.59], "binding_within_the_cluster_lifted_off_and_frozen_eV": 13.25, "binding_of_that_frozen_cluster_to_the_slab_eV": 3.02, "distance_to_its_periodic_image_ang": 10.5, "atoms_from_its_middle_ang": ["W 1.18 0.57 -0.73", "W 0.52 -1.14 0.76", "W -1.12 -0.54 -0.80", "W -0.58 1.11 0.77"], "nearest_slab_atoms_ang": ["N 2.71 1.36 -2.25", "N -2.95 -1.54 -1.87", "O -1.50 0.06 -3.39", "H 2.61 2.38 -2.21", "H 3.66 1.16 -1.91", "H -3.81 -1.31 -1.39", "H -2.86 -2.56 -1.86", "Si -2.83 -0.87 -3.47", "H 0.39 -3.82 -1.10", "H -1.04 3.60 -1.45"]}, "reacted": {"shape": "three-dimensional", "distances_between_neighbours_ang": [2.26, 2.34, 2.42, 2.54, 2.55, 2.56], "each_atom's_nearest_in_the_slab_ang": ["H 2.01", "N 2.01", "H 3.18, H 3.19, N 3.50, H 3.63", "H 1.81, N 2.29, N 2.53"], "heights_over_the_clean_slab's_highest_atom_but_H_ang": [3.23, 1.71, 3.07, 1.15], "slab_bonds_parted": {"H–N": 1}, "largest_move_of_a_slab_atom_but_H_ang": 0.37, "bader_charge_e": 1.01, "atoms'_Hirshfeld_moments_muB": [0.3, 0.2, -0.1, -0.3], "moment_of_the_cell_muB": 0.0, "highest_filled_and_lowest_empty_level_on_the_mesh_from_the_vacuum_eV": [-3.38, -2.63], "distance_to_its_periodic_image_ang": 10.8, "atoms_from_its_middle_ang": ["W 1.02 0.29 0.94", "W -0.80 1.22 -0.58", "W -0.96 -0.78 0.78", "W 0.73 -0.74 -1.14"], "nearest_slab_atoms_ang": ["H 2.20 0.24 -0.70", "N -1.67 1.96 -2.22", "N 2.36 -1.72 -2.42", "N -1.05 -1.86 -2.55", "H -2.68 1.74 -2.23", "H 3.14 -1.63 -1.78", "H -1.64 -1.05 -2.32", "H -1.26 -2.56 -1.85", "H 2.22 -2.73 -2.59", "O 1.25 0.05 -4.19", "Si 2.58 -0.83 -3.91"]}}, "states_in_HSE06+D3(BJ)": {"flat": {"moment_of_the_cell_muB": 0.0, "highest_filled_and_lowest_empty_level_on_the_mesh_from_the_vacuum_eV": [-3.18, -1.89]}, "heaped": {"moment_of_the_cell_muB": 0.0, "highest_filled_and_lowest_empty_level_on_the_mesh_from_the_vacuum_eV": [-3.39, -2.32]}, "clean slab": {"band_edges_from_the_vacuum_on_a_2x2_mesh_through_Gamma_eV": [-6.7, -0.61]}, "D3's_part_of_heaped_less_flat_which_can_jump_with_coordination_eV": 0.54}, "lone_adatom": {"binding_against_the_free_atom_eV": {"r²SCAN+rVV10": 0.94, "PBEsol": 1.27, "rev-vdW-DF2": 1.23, "HSE06+D3(BJ)": 1.02}, "in_r²SCAN+rVV10": {"each_atom's_nearest_in_the_slab_ang": ["N 2.25, N 2.27, H 2.46"], "heights_over_the_clean_slab's_highest_atom_but_H_ang": [0.55], "largest_move_of_a_slab_atom_but_H_ang": 0.57, "bader_charge_e": 0.13, "atoms'_Hirshfeld_moments_muB": [3.7], "moment_of_the_cell_muB": 4.0, "highest_filled_and_lowest_empty_level_on_the_mesh_from_the_vacuum_eV": [-2.48, -1.13]}}, "free_atom's_unpaired_electrons": {"r²SCAN+rVV10": 6.0, "PBEsol": 6.0, "rev-vdW-DF2": 6.0, "HSE06+D3(BJ)": 6.0}, "bulk_metal_cohesive_energy_eV": {"r²SCAN+rVV10": 8.35, "PBEsol": 9.14, "rev-vdW-DF2": 8.73}, "clean_slab_in_r²SCAN+rVV10": {"band_edges_from_the_vacuum_on_a_2x2_mesh_through_Gamma_eV": [-5.94, -0.5]}, "other_runs": "Those of the lone adatom, the clean slab and the other references are in this pair's record of two atoms, and each smaller cluster's in its own.", "notes_on_the_results": {"doubts": ["Under the lone adatom, a slab atom over 4.5 Å away moved by 1.6 Å, so its energy may include a change of the surface itself.", "Under the flat cluster of 3, a slab atom over 4.5 Å away moved by 0.9 Å, so its energy may include a change of the surface itself.", "Under the flat cluster, a slab atom over 4.5 Å away moved by 1.9 Å, so its energy may include a change of the surface itself.", "Under the heaped cluster, a slab atom over 4.5 Å away moved by 1.5 Å, so its energy may include a change of the surface itself.", "With 1, 2, 3 and 4 W a reacted structure lies lower in r²SCAN+rVV10, so the intact ones that the energies use are only metastable."]}, "run_times": ["relaxations with a learned potential, and not DFT, 5 runs (124 atoms): 1 to 40 s each on one shared H100.", "search for a cluster's structures on the learned potential PET-MAD-S v1.6.0 (124 atoms): 1,241 s on 8 vCPUs (Intel Xeon).", "search for a cluster's structures on the learned potential PET-OMat-S v1.0.0 (124 atoms): 894 s on 8 vCPUs (Intel Xeon).", "r²SCAN+rVV10 points of a first look at a cluster, in the DFT code, 8 runs (124 atoms): 345 to 2,393 s each on 8 vCPUs (AMD EPYC, AMD EPYC 9755, Intel Xeon).", "r²SCAN+rVV10 points of a first look at a cluster (first steps chosen on PET-OMat-S v1.0.0, corrected to them), in the DFT code, 6 runs (124 atoms): 256 to 904 s each on 8 vCPUs (AMD EPYC, AMD EPYC 9755, Intel Xeon).", "r²SCAN+rVV10 points of a first look at a cluster (first steps chosen on PET-MAD-S v1.6.0, corrected to them), in the DFT code, 5 runs (124 atoms): 340 to 2,011 s each on 8 vCPUs (AMD EPYC, AMD EPYC 9755, Intel Xeon).", "r²SCAN+rVV10 points that relax a cluster (first steps chosen on PET-MAD-S v1.6.0, corrected to them), in the DFT code, 3 runs (124 atoms): 291 to 845 s each on 8 vCPUs (AMD EPYC, AMD EPYC 9755).", "r²SCAN+rVV10 points that relax a cluster (first steps chosen on PET-OMat-S v1.0.0, corrected to them), in the DFT code, 2 runs (124 atoms): 783 to 836 s each on 8 vCPUs (AMD EPYC 9755).", "r²SCAN+rVV10 points that relax a cluster, in the DFT code, 3 runs (124 atoms): 274 to 391 s each on 8 vCPUs (AMD EPYC 9755, Intel Xeon).", "r²SCAN+rVV10 points that relax a cluster, with the search for lower states (first steps chosen on PET-MAD-S v1.6.0, corrected to them), in the DFT code, 2 runs (124 atoms): 810 to 1,391 s each on 16 vCPUs (Intel Xeon).", "r²SCAN+rVV10 points that relax a cluster, with the search for lower states, in the DFT code (124 atoms): 774 s on 16 vCPUs (AMD EPYC).", "PBEsol points that relax a cluster, with the search for lower states (first steps chosen on PET-MAD-S v1.6.0, corrected to them), in the DFT code (124 atoms): 489 s on 16 vCPUs (Intel Xeon 6975P-C).", "rev-vdW-DF2 points that relax a cluster, with the search for lower states (first steps chosen on PET-MAD-S v1.6.0, corrected to them), in the DFT code (124 atoms): 533 s on 16 vCPUs (Intel Xeon 6975P-C).", "HSE06+D3(BJ) single point of a cluster on its slab, with the search for lower states, in the DFT code (124 atoms): 1,341 s on 32 vCPUs (AMD EPYC).", "r²SCAN+rVV10 single points of a cluster lifted off its slab, with the search for lower states, in the DFT code, 2 runs (4 atoms): 258 to 424 s each on 8 vCPUs (AMD EPYC, AMD EPYC 9755).", "PBEsol points that relax a cluster, with the search for lower states, in the DFT code (124 atoms): 494 s on 16 vCPUs (Intel Xeon 6975P-C).", "rev-vdW-DF2 points that relax a cluster, with the search for lower states, in the DFT code (124 atoms): 505 s on 16 vCPUs (AMD EPYC 9755).", "HSE06+D3(BJ) single point of a cluster on its slab, with the search for lower states, in the DFT code (124 atoms): 166 s on one H100."]}